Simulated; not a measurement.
{"title": "Cl dissolved in Ta₂AlC, between its sites and at its vacancies", "series": ["Cl in conducting carbides, at vacancies", "Cl in conducting carbides, between the sites", "Light impurities in Ta₂AlC, at Al vacancies", "Light impurities in Ta₂AlC, at C vacancies", "Light impurities in Ta₂AlC, at Ta vacancies", "Light impurities in Ta₂AlC, between the sites"], "method": "Plane-wave PAW DFT in VASP 6.6.1, in a neutral periodic cell of the ideal crystal, of fixed size, with no spin–orbit coupling. The supercells have no spin, though PBEsol tested the guest's main structures for a moment. The learned potentials PET-OMat-S 1.0 and PET-MAD-S 1.6 proposed structures and shaped the optimiser's steps, and give none of the values. r²SCAN relaxed them with quicker settings: a coarse 2×2×2 k-mesh, a smearing of 0.2 eV, a cutoff of 400 eV, and softer PAW datasets, some with fewer semicore shells. Those also gave the guest's force constants, by central differences with the host held still. Its final energies are single points at 500 eV, with the recommended or harder datasets, on a 5×5×4 mesh in the coarse mesh's density (Harris's energy), extrapolated from a smearing of 0.1 eV to none. For those each structure was given any symmetry that it had within 0.1 Å, and stretched to those datasets' lattice, which was relaxed at 800 eV. r²SCAN+rVV10, PBEsol and RPBE gave single points at those structures on the coarse mesh, stretched to each one's own lattice (for r²SCAN+rVV10 only to first order, by the pressure), and take r²SCAN's correction for the mesh and its force constants. Each relaxed its own gases and elements.", "search": "Each potential relaxed the guest from starts all over the crystal and within 2.8 Å of each vacancy, and shook the lowest forms. Forms with a neighbour of another element in the vacancy, and the guest at that neighbour's site, were also sought. r²SCAN screened the unlike low ones by single points, and relaxed the likeliest. A lower form can be missed, and the guest meets no other defect or guest. Twenty random cases were searched again, harder and from another seed but with the same potentials. They gave no lower interstitial, and one trap that was 0.04 eV lower. ", "definitions": "A solution energy is that of putting one guest atom in the crystal, in the lowest form found, and is positive where that costs energy. It's static unless it has the zero-point energies, of the guest and the gas alone. At a vacancy the guest may take the empty site or lie beside it, and the removed atom joins its own pure element (face-centred cubic Al; diamond; body-centred cubic Ta), so those energies are lower in a crystal that is poor in that element, and the sites are not for one equilibrium. A binding energy is that gained when an interstitial guest meets a vacancy that is already there. A solubility is the guests per host atom in equilibrium with 1 bar of each named gas, for an ideal gas and guests that don't meet. Above about −2 it only says how far the guest's activity must fall for the solution to be dilute, and any compound that the guest forms with the host would cap it. Values at a temperature count the guest's own harmonic vibrations and its equivalent places, but not the host's vibrations, expansion, melting or changes of phase, which can be worth a decade or two. A relaxation volume is the defect's swelling of the crystal at a fixed shape: the rise in the cell's pressure times its volume, over the bulk modulus for an even scaling of the perfect crystal. A free crystal's can differ much where the crystal is anisotropic or its atoms shift under pressure, and a small one even in sign. The strain energy is roughly what the even swelling would release, and hasn't been taken off.", "known_errors": "We found no sound measurement for this sort of guest and host, so these values are unchecked. In tests, a still finer mesh moved solution and binding energies by up to 0.07 eV (6%) in eight cases, harder datasets at 600 eV by up to 0.04 eV (1%) in six, and a self-consistent density moved five solution energies by up to 0.03 eV (1%). Seventeen metals' vacancies were within 3% of a second program's. The fine mesh's own correction can be 0.6 eV (20 to 60%), so the other methods, which borrow it, aren't wholly independent. The cell's size wasn't tested. Relaxation volumes come from the coarse mesh, and were up to 12% off for five interstitials, and probably about 20% for copper's vacancy, though one doubtful test gave 50%.", "host": {"name": "Ta₂AlC", "structure": "layered MAX phase", "space_group": "P6_3/mmc (194)", "r²SCAN lattice constants, Å": [3.078, 3.078, 13.936], "r²SCAN bulk modulus, under a uniform stretch with no relaxation, GPa": 236, "supercell": "128 sites, about 12 Å or more from their images", "formation energy, eV per atom": {"r²SCAN": -0.61, "r²SCAN+rVV10": -0.61, "PBEsol": -0.58, "RPBE": -0.56}, "r²SCAN mean Bader charges, e": {"Ta": 0.97, "Al": -0.05, "C": -1.9}}, "forms": {"as an interstitial": {"solution energy, eV": {"from Cl₂ gas": {"static": {"r²SCAN": 2.14, "r²SCAN+rVV10": 1.96, "PBEsol": 1.93, "RPBE": 2.53}, "with zero-point energies": {"r²SCAN": 2.18, "r²SCAN+rVV10": 2.0, "PBEsol": 1.97, "RPBE": 2.57}}, "from HCl, leaving H₂": {"static": {"r²SCAN": 3.12, "r²SCAN+rVV10": 2.93, "PBEsol": 2.87, "RPBE": 3.44}, "with zero-point energies": {"r²SCAN": 3.12, "r²SCAN+rVV10": 2.94, "PBEsol": 2.87, "RPBE": 3.45}}}, "agreement": "r²SCAN, r²SCAN+rVV10, PBEsol and RPBE put the static solution energy from Cl₂ gas from 1.93 to 2.53 eV, a spread of 28% of r²SCAN's value.", "log₁₀ of the solubility in this form": {"under Cl₂": {"100 °C": {"r²SCAN": -34.7, "r²SCAN+rVV10": -32.3, "PBEsol": -31.8, "RPBE": -40.0}, "400 °C": {"r²SCAN": -21.6, "r²SCAN+rVV10": -20.2, "PBEsol": -20.0, "RPBE": -24.5}, "800 °C": {"r²SCAN": -15.4, "r²SCAN+rVV10": -14.6, "PBEsol": -14.5, "RPBE": -17.3}}, "under HCl and H₂": {"100 °C": {"r²SCAN": -48.0, "r²SCAN+rVV10": -45.5, "PBEsol": -44.6, "RPBE": -52.4}, "400 °C": {"r²SCAN": -29.2, "r²SCAN+rVV10": -27.8, "PBEsol": -27.3, "RPBE": -31.6}, "800 °C": {"r²SCAN": -20.3, "r²SCAN+rVV10": -19.5, "PBEsol": -19.2, "RPBE": -21.9}}}, "r²SCAN's lowest form": {"form": "The guest lies 1.78 Å from the nearest site, which is one of Al.", "guest's nearest atoms' distances, Å": {"Ta": [2.35, 2.35], "Al": [2.36, 2.36, 2.36]}, "guest's Bader charge, e": -1.24, "guest's Bader volume, Å³": 18.0, "quanta of the guest's vibrations, meV": [28, 28, 56], "relaxation volume, Å³": 13.3, "strain energy of the fixed cell, eV": 0.07, "atoms around the guest (x y z from it, Å)": "Ta 0.00 0.00 -2.35; Ta 0.00 0.00 2.35; Al 0.00 2.36 0.00; Al -2.04 -1.18 0.00; Al 2.04 -1.18 0.00; Al -3.05 1.76 0.00; Al 3.05 1.76 0.00; Al 0.00 -3.53 0.00"}}, "at the Al vacancy": {"lone vacancy's formation energy, eV": {"r²SCAN": 2.89, "r²SCAN+rVV10": 2.98, "PBEsol": 3.0, "RPBE": 2.71}, "solution energy, with the making of the vacancy, eV": {"from Cl₂ gas": {"static": {"r²SCAN": 2.68, "r²SCAN+rVV10": 2.54, "PBEsol": 2.29, "RPBE": 2.78}, "with zero-point energies": {"r²SCAN": 2.72, "r²SCAN+rVV10": 2.58, "PBEsol": 2.33, "RPBE": 2.82}}, "from HCl, leaving H₂": {"static": {"r²SCAN": 3.66, "r²SCAN+rVV10": 3.5, "PBEsol": 3.23, "RPBE": 3.69}, "with zero-point energies": {"r²SCAN": 3.67, "r²SCAN+rVV10": 3.51, "PBEsol": 3.24, "RPBE": 3.7}}}, "binding energy, eV": {"static": {"r²SCAN": 2.34, "r²SCAN+rVV10": 2.4, "PBEsol": 2.64, "RPBE": 2.46}, "with zero-point energies": {"r²SCAN": 2.34, "r²SCAN+rVV10": 2.4, "PBEsol": 2.64, "RPBE": 2.46}}, "agreement": "r²SCAN, r²SCAN+rVV10, PBEsol and RPBE put the static binding energy from 2.34 to 2.64 eV, a spread of 13% of r²SCAN's value.", "log₁₀ of the vacancies per host atom that would trap half of the guests": {"100 °C": {"r²SCAN": -32.5, "r²SCAN+rVV10": -33.3, "PBEsol": -36.5, "RPBE": -34.1}, "400 °C": {"r²SCAN": -18.4, "r²SCAN+rVV10": -18.8, "PBEsol": -20.6, "RPBE": -19.2}, "800 °C": {"r²SCAN": -11.8, "r²SCAN+rVV10": -12.1, "PBEsol": -13.2, "RPBE": -12.4}}, "in r²SCAN": {"form": "The guest is on a site of Al, 0.61 Å from its centre.", "guest's nearest atoms' distances, Å": {"Ta": [2.43, 2.43, 2.43]}, "guest's Bader charge, e": -0.87, "guest's Bader volume, Å³": 17.8, "quanta of the guest's vibrations, meV": [35, 35, 40], "relaxation volume, Å³": 5.7, "strain energy of the fixed cell, eV": 0.01, "atoms around the guest (x y z from it, Å)": "Ta 0.00 -1.81 1.62; Ta 1.56 0.90 1.62; Ta -1.56 0.90 1.62; Al 1.60 2.70 -0.62; Al -1.54 -2.74 -0.62; Al -1.60 2.70 -0.62; Al -3.14 0.04 -0.62; Al 1.54 -2.74 -0.62; Al 3.14 0.04 -0.62; C 1.55 -0.89 2.86; C -1.55 -0.89 2.86; C 0.00 1.78 2.86; Ta 0.00 -1.79 -2.86; Ta 1.55 0.90 -2.86; Ta -1.55 0.90 -2.86"}}, "at the C vacancy": {"lone vacancy's formation energy, eV": {"r²SCAN": 2.2, "r²SCAN+rVV10": 2.21, "PBEsol": 2.27, "RPBE": 2.05}, "solution energy, with the making of the vacancy, eV": {"from Cl₂ gas": {"static": {"r²SCAN": 5.46, "r²SCAN+rVV10": 5.27, "PBEsol": 4.99, "RPBE": 5.75}, "with zero-point energies": {"r²SCAN": 5.51, "r²SCAN+rVV10": 5.32, "PBEsol": 5.03, "RPBE": 5.79}}, "from HCl, leaving H₂": {"static": {"r²SCAN": 6.44, "r²SCAN+rVV10": 6.24, "PBEsol": 5.92, "RPBE": 6.66}, "with zero-point energies": {"r²SCAN": 6.46, "r²SCAN+rVV10": 6.25, "PBEsol": 5.94, "RPBE": 6.67}}}, "binding energy, eV": {"static": {"r²SCAN": -1.12, "r²SCAN+rVV10": -1.1, "PBEsol": -0.79, "RPBE": -1.16}, "with zero-point energies": {"r²SCAN": -1.13, "r²SCAN+rVV10": -1.1, "PBEsol": -0.8, "RPBE": -1.17}}, "agreement": "r²SCAN, r²SCAN+rVV10, PBEsol and RPBE put the static binding energy from -1.16 to -0.79 eV, a spread of 33% of r²SCAN's value.", "note": "The guest is hardly bound, or repelled, at the places tried near that vacancy, and one further off may bind it more.", "in r²SCAN": {"form": "The guest is on a site of C, 0.0 Å from its centre.", "guest's nearest atoms' distances, Å": {"Ta": [2.37, 2.37, 2.37, 2.37, 2.37, 2.37], "C": [3.07, 3.07, 3.07, 3.07, 3.07, 3.07]}, "guest's Bader charge, e": -1.1, "guest's Bader volume, Å³": 14.0, "quanta of the guest's vibrations, meV": [42, 42, 44], "relaxation volume, Å³": 7.5, "strain energy of the fixed cell, eV": 0.02, "atoms around the guest (x y z from it, Å)": "Ta 0.00 1.91 1.39; Ta -1.66 -0.96 1.39; Ta 1.66 -0.96 1.39; Ta -1.66 0.96 -1.39; Ta 1.66 0.96 -1.39; Ta 0.00 -1.91 -1.39; C 1.54 2.66 0.00; C -1.54 -2.66 0.00; C -1.54 2.66 0.00; C -3.07 0.00 0.00; C 1.54 -2.66 0.00; C 3.07 0.00 0.00"}}, "at the Ta vacancy": {"lone vacancy's formation energy, eV": {"r²SCAN": 3.3, "r²SCAN+rVV10": 3.43, "PBEsol": 3.63, "RPBE": 3.09}, "solution energy, with the making of the vacancy, eV": {"from Cl₂ gas": {"static": {"r²SCAN": 3.79, "r²SCAN+rVV10": 3.74, "PBEsol": 3.98, "RPBE": 4.0}, "with zero-point energies": {"r²SCAN": 3.82, "r²SCAN+rVV10": 3.76, "PBEsol": 4.01, "RPBE": 4.03}}, "from HCl, leaving H₂": {"static": {"r²SCAN": 4.77, "r²SCAN+rVV10": 4.7, "PBEsol": 4.92, "RPBE": 4.91}, "with zero-point energies": {"r²SCAN": 4.76, "r²SCAN+rVV10": 4.7, "PBEsol": 4.92, "RPBE": 4.9}}}, "binding energy, eV": {"static": {"r²SCAN": 1.65, "r²SCAN+rVV10": 1.66, "PBEsol": 1.58, "RPBE": 1.62}, "with zero-point energies": {"r²SCAN": 1.66, "r²SCAN+rVV10": 1.67, "PBEsol": 1.59, "RPBE": 1.64}}, "agreement": "r²SCAN, r²SCAN+rVV10, PBEsol and RPBE put the static binding energy from 1.58 to 1.66 eV, a spread of 5% of r²SCAN's value.", "log₁₀ of the vacancies per host atom that would trap half of the guests": {"100 °C": {"r²SCAN": -23.2, "r²SCAN+rVV10": -23.3, "PBEsol": -22.2, "RPBE": -22.9}, "400 °C": {"r²SCAN": -13.2, "r²SCAN+rVV10": -13.3, "PBEsol": -12.7, "RPBE": -13.1}, "800 °C": {"r²SCAN": -8.6, "r²SCAN+rVV10": -8.7, "PBEsol": -8.3, "RPBE": -8.5}}, "in r²SCAN": {"form": "The guest lies 1.78 Å from the nearest site, which is one of Ta. Site with no atom of its own within 0.7 Å: Ta (1.8 Å from the guest).", "guest's nearest atoms' distances, Å": {"Al": [2.34, 2.34, 2.34], "Ta": [2.61]}, "guest's Bader charge, e": -1.08, "guest's Bader volume, Å³": 20.6, "quanta of the guest's vibrations, meV": [23, 31, 31], "relaxation volume, Å³": 7.3, "strain energy of the fixed cell, eV": 0.02, "atoms around the guest (x y z from it, Å)": "Al 0.00 2.30 0.46; Al -1.99 -1.15 0.46; Al 1.99 -1.15 0.46; Ta 0.00 0.00 2.61; C 0.00 -1.79 -2.98; C 1.55 0.90 -2.98; C -1.55 0.90 -2.98; Al -3.06 1.77 0.44"}}}, "run_times": ["a perfect crystal, relaxed in r²SCAN in VASP, 5 runs (1 to 8 atoms): 50 to 784 s each on 32 vCPUs (AMD EPYC, Intel Xeon).", "a perfect crystal, relaxed in PBEsol in VASP, 4 runs (1 to 8 atoms): 27 to 332 s each on 32 vCPUs (AMD EPYC, Intel Xeon).", "a perfect crystal, relaxed in RPBE in VASP, 4 runs (1 to 8 atoms): 27 to 496 s each on 32 vCPUs (AMD EPYC, Intel Xeon).", "a perfect crystal, relaxed in r²SCAN+rVV10 in VASP, 4 runs (1 to 8 atoms): 52 to 766 s each on 32 vCPUs (AMD EPYC, Intel Xeon).", "a reference gas, relaxed in r²SCAN in VASP, with its vibrations, 3 runs (2 atoms): 197 to 272 s each on 16 vCPUs (AMD EPYC).", "a reference gas, relaxed in PBEsol in VASP, with its vibrations, 3 runs (2 atoms): 118 to 195 s each on 16 vCPUs (AMD EPYC).", "a reference gas, relaxed in RPBE in VASP, with its vibrations, 3 runs (2 atoms): 90 to 118 s each on 16 vCPUs (AMD EPYC).", "a reference gas, relaxed in r²SCAN+rVV10 in VASP, with its vibrations, 3 runs (2 atoms): 550 to 918 s each on 16 vCPUs (AMD EPYC).", "single points in r²SCAN and r²SCAN+rVV10 in VASP, with Bader charges by critic2, and r²SCAN's levels on the fine mesh, 12 runs (127 to 129 atoms): 2,806 to 7,935 s each on 32 vCPUs (AMD EPYC, Intel Xeon).", "a PBEsol single point in VASP, on the coarse mesh, 12 runs (127 to 129 atoms): 544 to 1,066 s each on 16 vCPUs (AMD EPYC, Intel Xeon).", "a RPBE single point in VASP, on the coarse mesh, 12 runs (127 to 129 atoms): 798 to 1,668 s each on 16 vCPUs (AMD EPYC, Intel Xeon).", "a search for forms and paths with the learned potential PET-OMat-S 1.0, which only proposes structures (129 atoms): 1,524 s on 8 vCPUs (AMD EPYC).", "a search for forms and paths with the learned potential PET-MAD-S 1.6, which only proposes structures (129 atoms): 1,652 s on 8 vCPUs (AMD EPYC).", "the choice of the next runs, with any further paths from the learned potential PET-OMat-S 1.0, 5 runs: 2 to 77 s each on 4 vCPUs (AMD EPYC, Intel Xeon).", "a r²SCAN single point in VASP, to screen a proposed structure, 33 runs (127 to 129 atoms): 549 to 2,397 s each on 16 vCPUs (AMD EPYC, Intel Xeon).", "a r²SCAN relaxation in VASP, with the guest's force constants, 5 runs (128 to 129 atoms): 2,105 to 3,654 s each on 32 vCPUs (AMD EPYC, Intel Xeon).", "a r²SCAN search for a saddle in VASP, with the guest's force constants and a descent to its ends, 4 runs (129 atoms): 3,370 to 8,846 s each on 32 vCPUs (AMD EPYC).", "PBEsol single points in VASP, with and without spin, 5 runs (128 to 129 atoms): 1,645 to 2,355 s each on 16 vCPUs (AMD EPYC, Intel Xeon).", "a search for single sites' forms with the learned potential PET-MAD-S 1.6, which only proposes structures, 3 runs (127 atoms): 188 to 344 s each on 4 vCPUs (AMD EPYC, Intel Xeon).", "a search for single sites' forms with the learned potential PET-OMat-S 1.0, which only proposes structures, 6 runs (127 atoms): 18 to 337 s each on 4 vCPUs (AMD EPYC, Intel Xeon).", "a r²SCAN relaxation in VASP, 3 runs (127 atoms): 997 to 1,437 s each on 32 vCPUs (AMD EPYC, Intel Xeon).", "a search for the guest's forms at a vacancy with the learned potential PET-OMat-S 1.0, which only proposes structures, 6 runs (128 atoms): 136 to 251 s each on 8 vCPUs (AMD EPYC, Intel Xeon).", "a search for the guest's forms at a vacancy with the learned potential PET-MAD-S 1.6, which only proposes structures, 3 runs (128 atoms): 214 to 309 s each on 8 vCPUs (AMD EPYC)."]}